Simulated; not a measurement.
{"material": "P6₃/mmc Ti₂AlN(10-10) on I4₁/amd ZrSiO₄(100)", "family": "metals on semiconductors and insulators", "design": {"substrate": "ZrSiO4", "film": "Ti2AlN", "fit": 1}, "method": "One abrupt interface between two stoichiometric slabs in vacuum, at 0 K, with the film strained to the substrate. Indices are on the axes of each space group's standard setting. Each crystal was relaxed beforehand in r²SCAN+rVV10 in VASP. The learned potential PET-MAD ranked its faces and endings, and with D3 chose the arrangement, and but for magnetic metals and some other magnets set the film's thinning and inner displacements and each slab's far face, which DFT holds as they are. r²SCAN+rVV10 in our DFT code (PAW, 480 eV, dipole correction) relaxed up to 6 Å on each side of the interface, and the same atoms of each slab alone, for up to three pairs of endings. The values are those of the pair with the highest work of separation less the cost of its two cuts, which is the potential's less what the bare slabs gain in DFT. Band edges are those of the unstrained bulk crystals in HSE06, plus any spin–orbit shift from r²SCAN in VASP, lined up by the atoms' potentials in each slab's middle, and followed to the interface along any field there.", "check_against_measurements": {"summary": "The barriers were compared with published measurements on 249 pairs, whatever face was measured and with a pair's two barriers related by its measured gap, and were 0.45 eV off for electrons and 0.53 for holes (root mean square), with the largest misses on wide gaps. Their differences between two substrates under one metal beat predicting none, though for electrons only narrowly without the gaps of over 5 eV, but those between two metals on one substrate didn't: they were 0.44 eV off against 0.38, though 70% of those measured at 0.2 eV or more had the right sign. The works were compared with those of 62 pairs, mostly from liquid drops on ceramics or glass and then raised by 28% (the median by which the solid metals' calculated surface energies exceed their liquids' measured surface tensions), and were 0.76 J/m² too high on average, most of all on nitrides, SiC and diamond, and their differences were worse than predicting none (1.04 against 0.54 J/m²). The dipole is unchecked. Where two metals' barriers were calculated to differ by 0.65 eV or more, the measured difference was typically a third of that, so a ranking of metals is the calculation's, and may not hold in real contacts. The 25 electron barriers that were calculated at 0.6 eV or less, with 1.5 eV or more for holes, were 0.5 eV too low on average. About a fifth of the library was added after this comparison: most of its magnets, ordered alloys and semimetals, every crystal of over 24 atoms, and those with Pr, Nd or a noble gas. Eleven electron barriers with those metals, seven of them Cr's, were then 0.77 eV off, or 0.43 without Cr on BN, which was 2.2 eV too low. Three more were stopped unfinished.", "properties": {"electron barrier": {"bar": "missed, with an error in a change of substrate of 0.63 eV, against a bar of 0.40 and 1.31 for predicting no change", "least_change_taken_as_resolved": "0.65 eV"}, "hole barrier": {"bar": "missed, with an error in a change of substrate of 0.80 eV, against a bar of 0.40 and 1.71 for predicting no change", "least_change_taken_as_resolved": "0.8 eV"}}, "failed": {"a barrier's change between two metals on one substrate": "an error of 0.44 eV, against a bar of 0.40 and 0.38 for predicting no change", "work of separation": "an error in a change of 1.04 J/m², against a bar of 0.45 and 0.54 for predicting no change"}}, "known_limit": "Against measurements of liquid metals on crystals with a gap, this method's works of separation did worse than predicting no change. They are those of ideal, clean faces, and can be many times the measured ones, above all on diamond, SiC and nitrides.", "warnings": ["Nothing tests how far the two crystals would react in time, or whether this interface could be grown. Other faces, endings or oxygen contents can give very different values."], "substrate": {"formula": "ZrSiO4", "space_group": "I4_1/amd", "lattice_lengths_A": [6.605, 6.605, 5.99], "face": "(100)", "cells_in_the_ending": 1, "outer_planes_before_relaxing": "O₂, Zr₂Si₂O₄ at 1.2 Å, O₂ at 2.4 Å", "on_the_relaxed_bare_face": "each element's outermost atom lies at a depth of 0.0 Å for O, 1.1 Å for Si and 1.2 Å for Zr", "hse06_gap_eV": 6.49, "r2scan_rvv10_gap_without_spin_orbit_coupling_eV": 5.27, "spin_orbit_coupling_included": true, "bare_ionisation_energy_eV": 9.01, "bare_electron_affinity_eV": 2.52}, "film": {"formula": "Ti2AlN", "space_group": "P6_3/mmc", "lattice_lengths_A": [2.975, 2.975, 13.605], "face": "(10-10)", "cells_in_the_ending": 1, "outer_planes_before_relaxing": "Al, Ti₂ at 0.9 Å, N₂ at 1.7 Å, Ti₂Al at 2.6 Å", "on_the_relaxed_bare_face": "each element's outermost atom lies at a depth of 0.0 Å for Al, 0.8 Å for Ti and 1.5 Å for N", "note": "The lattice lengths are the unstrained crystal's, and the bare levels the strained film's.", "bare_work_function_eV": 4.06}, "fit": "2 cells of Ti₂AlN(10-10) on 2 of ZrSiO₄(100), with [1-210] along [001], in 79.1 Å² and 224 atoms; the film is strained by +0.7% and −2.9% in the plane and +1.2% along its normal", "values": {"electron_barrier_eV": 0.83, "hole_barrier_eV": 5.66, "work_of_separation_J_per_m2": 0.78, "shortest_distance_across_A": 2.04, "interface_dipole_eV": 0.71}, "standard_errors": {}, "definitions": {"electron_barrier_eV": "The substrate's conduction edge less the Fermi level.", "hole_barrier_eV": "The Fermi level less the substrate's valence edge.", "work_of_separation_J_per_m2": "The energy to part the interface into two relaxed slabs, with the film still strained.", "shortest_distance_across_A": "The shortest distance between an atom of the substrate and one of the film.", "interface_dipole_eV": "How far joining raises the film's levels against the substrate's, from where a common vacuum level puts them."}, "search": ["the learned potential PET-MAD, with D3's dispersion, relaxed 32 placings, and has a work of separation of 1.29 J/m² for this one", "ZrSiO₄ ends, before relaxing and in one cell of its face, in O₂, Zr₂Si₂O₄ at 1.2 Å, O₂ at 2.4 Å", "Ti₂AlN ends, before relaxing and in one cell of its face, in Al, Ti₂ at 0.9 Å, N₂ at 1.7 Å, Ti₂Al at 2.6 Å"], "other_endings": [], "bonding": "shortest distance across 2.04 Å (Al–O, the film's atom first); contacts within 1.17 times their covalent radii and 0.7 Å of both atoms' shortest: Al–O 2.5 per nm² at 2.04 Å, Ti–O 5.1 per nm² at 2.26–2.45 Å, Ti–Si 2.5 per nm² at 3.13 Å, Al–Zr 2.5 per nm² at 3.17 Å", "structure": {"cell_A": [[5.99, 0.0, 0.0], [0.0, 13.211, 0.0], [0.0, 0.0, 46.08]], "symbols": "O O Zr Zr Si Si O O O O O O O O Zr Zr Si Si O O O O O O O O Zr Zr Si Si O O O O O O O O Zr Zr Si Si O O O O O O O O Zr Zr Si Si O O O O O O O O Zr Zr Si Si O O O O O O O O Zr Zr Si Si O O O O O O O O Zr Zr Si Si O O O O O O O O Zr Zr Si Si O O O O O O O O Zr Zr Si Si O O O O O O O O Zr Zr Si Si O O O O O O O O Zr Zr Si Si O O O O O O Al Ti Ti N N Ti Ti Al Ti Ti Al N N Ti Ti Al Ti Ti Al N N Ti Ti Al Ti Ti Al N N Ti Ti Al Ti Ti Al N N Ti Ti Al Al Ti Ti N N Ti Ti Al Ti Ti Al N N Ti Ti Al Ti Ti Al N N Ti Ti Al Ti Ti Al N N Ti Ti Al Ti Ti Al N N Ti Ti Al", "substrate_atoms": 144, "positions_from_the_learned_potential_A": [[4.75, 3.3, 6.52], [5.73, 13.21, 6.52], [1.43, 13.21, 7.74], [3.07, 3.3, 7.74], [5.96, 3.3, 7.58], [4.52, 13.21, 7.58], [1.11, 2.11, 7.56], [3.39, 1.19, 7.56], [1.11, 4.49, 7.56], [3.39, 5.41, 7.56], [5.5, 13.21, 8.93], [4.98, 3.3, 8.93], [1.9, 13.21, 9.78], [2.59, 3.3, 9.78], [4.51, 3.3, 10.99], [5.97, 13.21, 10.99], [2.99, 13.21, 10.99], [1.51, 3.3, 10.99], [4.06, 5.38, 11.0], [0.44, 4.52, 11.0], [4.06, 1.22, 11.0], [0.44, 2.08, 11.0], [2.57, 3.3, 12.21], [1.92, 0.0, 12.21], [4.92, 3.3, 13.08], [5.57, 0.0, 13.08], [1.5, 0.0, 14.3], [2.99, 3.3, 14.3], [0.0, 3.3, 14.3], [4.49, 0.0, 14.3], [1.07, 2.08, 14.3], [3.42, 1.22, 14.3], [1.07, 4.52, 14.3], [3.42, 5.39, 14.3], [5.57, 0.0, 15.51], [4.92, 3.3, 15.51], [1.92, 0.0, 16.38], [2.57, 3.3, 16.38], [4.49, 3.3, 17.6], [0.0, 0.0, 17.6], [2.99, 0.0, 17.6], [1.5, 3.3, 17.6], [4.07, 5.39, 17.6], [0.42, 4.52, 17.6], [4.07, 1.22, 17.6], [0.42, 2.08, 17.6], [2.57, 3.3, 18.82], [1.92, 0.0, 18.82], [4.92, 3.3, 19.68], [5.57, 0.0, 19.68], [1.48, 13.2, 20.84], [3.02, 3.32, 20.84], [0.02, 3.32, 20.87], [4.47, 13.2, 20.87], [1.07, 2.09, 20.94], [3.42, 1.22, 20.94], [1.1, 4.53, 20.87], [3.43, 5.41, 20.89], [5.52, 13.09, 22.1], [4.96, 3.43, 22.1], [1.88, 13.06, 22.99], [2.61, 3.46, 22.99], [4.51, 3.28, 24.12], [5.97, 0.02, 24.12], [3.01, 0.02, 24.1], [1.48, 3.29, 24.1], [4.0, 5.35, 24.59], [0.43, 4.5, 24.41], [4.03, 1.24, 23.91], [0.46, 2.07, 23.91], [2.38, 3.1, 25.47], [1.7, 6.7, 25.43], [4.75, 9.91, 6.52], [5.73, 6.6, 6.52], [1.43, 6.6, 7.74], [3.07, 9.91, 7.74], [5.96, 9.91, 7.58], [4.52, 6.6, 7.58], [1.11, 8.72, 7.56], [3.39, 7.79, 7.56], [1.11, 11.1, 7.56], [3.39, 12.02, 7.56], [5.5, 6.6, 8.93], [4.98, 9.91, 8.93], [1.9, 6.6, 9.78], [2.59, 9.91, 9.78], [4.51, 9.91, 10.99], [5.97, 6.61, 10.99], [2.99, 6.6, 10.99], [1.51, 9.91, 10.99], [4.06, 11.99, 11.0], [0.44, 11.13, 11.0], [4.06, 7.83, 11.0], [0.44, 8.69, 11.0], [2.57, 9.91, 12.21], [1.92, 6.61, 12.21], [4.92, 9.91, 13.08], [5.57, 6.61, 13.08], [1.5, 6.61, 14.3], [2.99, 9.91, 14.3], [0.0, 9.91, 14.3], [4.49, 6.61, 14.3], [1.07, 8.69, 14.3], [3.42, 7.82, 14.3], [1.07, 11.13, 14.3], [3.42, 11.99, 14.3], [5.57, 6.61, 15.51], [4.92, 9.91, 15.51], [1.92, 6.61, 16.38], [2.57, 9.91, 16.38], [4.49, 9.91, 17.6], [0.0, 6.61, 17.6], [2.99, 6.61, 17.6], [1.5, 9.91, 17.6], [4.07, 11.99, 17.6], [0.42, 11.13, 17.6], [4.07, 7.82, 17.6], [0.42, 8.69, 17.6], [2.57, 9.91, 18.82], [1.92, 6.61, 18.82], [4.92, 9.91, 19.68], [5.57, 6.61, 19.68], [1.53, 6.6, 20.86], [2.96, 9.92, 20.86], [5.98, 9.9, 20.9], [4.51, 6.61, 20.9], [1.05, 8.68, 20.95], [3.44, 7.84, 20.95], [1.06, 11.11, 20.89], [3.39, 11.99, 20.87], [5.57, 6.57, 22.15], [4.91, 9.95, 22.15], [1.98, 6.56, 23.03], [2.52, 9.96, 23.03], [4.44, 9.88, 24.16], [0.05, 6.65, 24.17], [2.93, 6.59, 24.38], [1.56, 9.92, 24.37], [4.06, 12.02, 24.42], [0.49, 11.17, 24.58], [4.1, 7.75, 24.33], [0.38, 8.77, 24.32], [2.79, 9.82, 25.42], [2.11, 0.22, 25.47], [2.25, 8.27, 39.56], [0.75, 10.5, 38.81], [0.75, 6.03, 38.82], [2.25, 4.86, 38.17], [2.25, 11.67, 38.17], [0.75, 12.75, 37.24], [0.75, 3.79, 37.24], [0.75, 8.27, 37.18], [5.24, 10.46, 36.37], [5.24, 6.08, 36.38], [5.24, 1.67, 36.3], [0.75, 4.94, 35.51], [0.75, 11.6, 35.51], [2.25, 12.72, 34.63], [2.25, 3.83, 34.63], [2.25, 8.27, 34.66], [0.75, 10.45, 33.79], [0.75, 6.1, 33.79], [0.75, 1.67, 33.79], [2.24, 4.97, 32.92], [2.25, 11.58, 32.92], [0.75, 12.71, 32.03], [0.75, 3.84, 32.03], [0.75, 8.27, 32.07], [5.24, 10.43, 31.21], [5.24, 6.11, 31.21], [5.24, 1.67, 31.26], [0.75, 5.02, 30.3], [0.74, 11.54, 30.31], [2.24, 12.68, 29.43], [2.25, 3.86, 29.44], [2.25, 8.27, 29.55], [0.75, 10.39, 28.6], [0.76, 6.15, 28.56], [0.74, 1.67, 28.88], [5.24, 5.12, 27.65], [5.24, 11.4, 27.65], [0.74, 12.59, 26.99], [0.73, 3.98, 26.89], [5.24, 1.65, 26.7], [5.24, 8.27, 39.56], [3.75, 10.5, 38.81], [3.74, 6.03, 38.82], [5.24, 4.86, 38.17], [5.24, 11.67, 38.17], [3.74, 12.75, 37.24], [3.75, 3.79, 37.24], [3.74, 8.27, 37.18], [2.25, 10.46, 36.37], [2.25, 6.08, 36.38], [2.25, 1.67, 36.3], [3.74, 4.94, 35.51], [3.74, 11.6, 35.51], [5.24, 12.72, 34.63], [5.24, 3.83, 34.63], [5.24, 8.27, 34.66], [3.74, 10.45, 33.79], [3.74, 6.1, 33.79], [3.74, 1.67, 33.79], [5.24, 4.97, 32.92], [5.24, 11.58, 32.92], [3.74, 12.7, 32.03], [3.74, 3.84, 32.03], [3.74, 8.27, 32.07], [2.25, 10.43, 31.21], [2.25, 6.11, 31.21], [2.25, 1.67, 31.26], [3.75, 5.01, 30.31], [3.74, 11.53, 30.31], [5.23, 12.68, 29.42], [5.25, 3.87, 29.43], [5.24, 8.27, 29.54], [3.73, 10.39, 28.57], [3.74, 6.15, 28.59], [3.75, 1.67, 28.88], [2.24, 5.08, 27.71], [2.25, 11.45, 27.71], [3.77, 12.54, 26.88], [3.76, 3.94, 26.99], [2.25, 1.65, 26.77]], "relaxed_positions_A": [[4.75, 3.3, 6.52], [5.73, 13.21, 6.52], [1.43, 13.21, 7.74], [3.07, 3.3, 7.74], [5.96, 3.3, 7.58], [4.52, 13.21, 7.58], [1.11, 2.11, 7.56], [3.39, 1.19, 7.56], [1.11, 4.49, 7.56], [3.39, 5.41, 7.56], [5.5, 13.21, 8.93], [4.98, 3.3, 8.93], [1.9, 13.21, 9.78], [2.59, 3.3, 9.78], [4.51, 3.3, 10.99], [5.97, 13.21, 10.99], [2.99, 13.21, 10.99], [1.51, 3.3, 10.99], [4.06, 5.38, 11.0], [0.44, 4.52, 11.0], [4.06, 1.22, 11.0], [0.44, 2.08, 11.0], [2.57, 3.3, 12.21], [1.92, 0.0, 12.21], [4.92, 3.3, 13.08], [5.57, 0.0, 13.08], [1.5, 0.0, 14.3], [2.99, 3.3, 14.3], [0.0, 3.3, 14.3], [4.49, 0.0, 14.3], [1.07, 2.08, 14.3], [3.42, 1.22, 14.3], [1.07, 4.52, 14.3], [3.42, 5.39, 14.3], [5.57, 0.0, 15.51], [4.92, 3.3, 15.51], [1.92, 0.0, 16.38], [2.57, 3.3, 16.38], [4.49, 3.3, 17.6], [0.0, 0.0, 17.6], [2.99, 0.0, 17.6], [1.5, 3.3, 17.6], [4.07, 5.39, 17.6], [0.42, 4.52, 17.6], [4.07, 1.22, 17.6], [0.42, 2.08, 17.6], [2.57, 3.3, 18.82], [1.92, 0.0, 18.82], [4.92, 3.3, 19.68], [5.57, 0.0, 19.68], [1.48, 13.2, 20.9], [3.01, 3.31, 20.9], [0.01, 3.32, 20.89], [4.48, 13.2, 20.89], [1.07, 2.09, 20.92], [3.42, 1.22, 20.92], [1.09, 4.53, 20.88], [3.43, 5.4, 20.89], [5.56, 13.14, 22.09], [4.93, 3.38, 22.09], [1.9, 13.11, 23.0], [2.59, 3.41, 23.0], [4.49, 3.3, 24.2], [5.99, 0.01, 24.2], [3.02, 0.01, 24.14], [1.47, 3.3, 24.14], [4.02, 5.39, 24.45], [0.41, 4.52, 24.24], [4.05, 1.24, 23.99], [0.45, 2.07, 24.0], [2.4, 3.18, 25.5], [1.71, 6.63, 25.38], [4.75, 9.91, 6.52], [5.73, 6.6, 6.52], [1.43, 6.6, 7.74], [3.07, 9.91, 7.74], [5.96, 9.91, 7.58], [4.52, 6.6, 7.58], [1.11, 8.72, 7.56], [3.39, 7.79, 7.56], [1.11, 11.1, 7.56], [3.39, 12.02, 7.56], [5.5, 6.6, 8.93], [4.98, 9.91, 8.93], [1.9, 6.6, 9.78], [2.59, 9.91, 9.78], [4.51, 9.91, 10.99], [5.97, 6.61, 10.99], [2.99, 6.6, 10.99], [1.51, 9.91, 10.99], [4.06, 11.99, 11.0], [0.44, 11.13, 11.0], [4.06, 7.83, 11.0], [0.44, 8.69, 11.0], [2.57, 9.91, 12.21], [1.92, 6.61, 12.21], [4.92, 9.91, 13.08], [5.57, 6.61, 13.08], [1.5, 6.61, 14.3], [2.99, 9.91, 14.3], [0.0, 9.91, 14.3], [4.49, 6.61, 14.3], [1.07, 8.69, 14.3], [3.42, 7.82, 14.3], [1.07, 11.13, 14.3], [3.42, 11.99, 14.3], [5.57, 6.61, 15.51], [4.92, 9.91, 15.51], [1.92, 6.61, 16.38], [2.57, 9.91, 16.38], [4.49, 9.91, 17.6], [0.0, 6.61, 17.6], [2.99, 6.61, 17.6], [1.5, 9.91, 17.6], [4.07, 11.99, 17.6], [0.42, 11.13, 17.6], [4.07, 7.82, 17.6], [0.42, 8.69, 17.6], [2.57, 9.91, 18.82], [1.92, 6.61, 18.82], [4.92, 9.91, 19.68], [5.57, 6.61, 19.68], [1.52, 6.6, 20.9], [2.97, 9.91, 20.91], [5.98, 9.9, 20.9], [4.5, 6.61, 20.9], [1.06, 8.68, 20.91], [3.43, 7.84, 20.91], [1.06, 11.12, 20.89], [3.4, 11.99, 20.88], [5.58, 6.6, 22.13], [4.91, 9.92, 22.13], [1.98, 6.61, 22.98], [2.52, 9.91, 22.98], [4.46, 9.89, 24.17], [0.03, 6.63, 24.17], [2.93, 6.61, 24.33], [1.56, 9.91, 24.33], [4.09, 12.0, 24.24], [0.47, 11.13, 24.45], [4.09, 7.78, 24.3], [0.4, 8.74, 24.3], [2.78, 9.89, 25.38], [2.09, 0.14, 25.5], [2.25, 8.26, 39.68], [0.75, 10.5, 38.93], [0.75, 6.02, 38.94], [2.25, 4.86, 38.29], [2.25, 11.66, 38.29], [0.75, 12.74, 37.36], [0.75, 3.79, 37.36], [0.75, 8.26, 37.3], [5.24, 10.46, 36.49], [5.24, 6.07, 36.5], [5.25, 1.66, 36.42], [0.75, 4.93, 35.63], [0.75, 11.59, 35.63], [2.25, 12.71, 34.75], [2.25, 3.82, 34.75], [2.25, 8.26, 34.78], [0.75, 10.44, 33.91], [0.75, 6.09, 33.91], [0.75, 1.66, 33.9], [2.25, 4.96, 33.04], [2.25, 11.57, 33.04], [0.75, 12.7, 32.14], [0.75, 3.83, 32.14], [0.75, 8.26, 32.2], [5.24, 10.42, 31.34], [5.24, 6.11, 31.34], [5.24, 1.66, 31.37], [0.75, 5.01, 30.44], [0.75, 11.52, 30.44], [2.24, 12.69, 29.55], [2.25, 3.84, 29.55], [2.25, 8.26, 29.68], [0.75, 10.38, 28.75], [0.76, 6.15, 28.74], [0.75, 1.66, 29.0], [5.24, 5.14, 27.79], [5.24, 11.39, 27.79], [0.72, 12.6, 27.14], [0.74, 3.97, 27.11], [5.24, 1.66, 26.8], [5.24, 8.26, 39.68], [3.75, 10.5, 38.93], [3.75, 6.02, 38.94], [5.24, 4.86, 38.29], [5.24, 11.66, 38.29], [3.75, 12.74, 37.36], [3.75, 3.79, 37.36], [3.75, 8.26, 37.3], [2.25, 10.46, 36.49], [2.25, 6.07, 36.5], [2.25, 1.66, 36.42], [3.75, 4.93, 35.63], [3.75, 11.59, 35.63], [5.24, 12.71, 34.75], [5.24, 3.82, 34.75], [5.24, 8.26, 34.78], [3.75, 10.44, 33.91], [3.74, 6.09, 33.91], [3.75, 1.66, 33.9], [5.24, 4.96, 33.04], [5.24, 11.57, 33.04], [3.74, 12.7, 32.14], [3.75, 3.83, 32.14], [3.75, 8.26, 32.2], [2.25, 10.42, 31.34], [2.25, 6.11, 31.34], [2.25, 1.66, 31.37], [3.75, 5.0, 30.44], [3.74, 11.52, 30.44], [5.23, 12.69, 29.57], [5.25, 3.84, 29.57], [5.24, 8.26, 29.68], [3.73, 10.38, 28.74], [3.75, 6.15, 28.75], [3.75, 1.65, 29.0], [2.25, 5.13, 27.84], [2.24, 11.4, 27.84], [3.76, 12.56, 27.12], [3.77, 3.93, 27.14], [2.25, 1.66, 26.85]], "largest_force_eV_per_A": 0.048}, "run_times": ["structure search with the learned potential PET-MAD and D3 (224 atoms): 801 s on 16 vCPUs (AMD EPYC).", "r²SCAN+rVV10 potentials and edges of a bulk crystal in our DFT code (12 atoms): 5 s on 16 vCPUs (AMD EPYC).", "HSE06 band edges of a bulk crystal in our DFT code (12 atoms): 9 s on 16 vCPUs (AMD EPYC).", "r²SCAN+rVV10 relaxation of a slab in our DFT code, 3 runs (80 to 224 atoms): 173 to 2,029 s each on 16 vCPUs (AMD EPYC, Intel Xeon).", "r²SCAN+rVV10 single point of a slab in our DFT code (224 atoms): 320 s on 60 vCPUs (Intel Xeon).", "r²SCAN+rVV10 single point of a slab in our DFT code, 2 runs (80 to 144 atoms): 93 to 190 s each on 16 vCPUs (AMD EPYC)."]}